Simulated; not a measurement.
{"title": "Os dissolved in Ta₄N₅", "series": ["Guests in Ta₄N₅, between the sites", "Guests in Ta₄N₅, on the N site", "Guests in Ta₄N₅, on the Ta site", "Os in conducting nitrides, between the sites", "Os in conducting nitrides, on a metal's site", "Os in conducting nitrides, on a non-metal's site"], "method": "Plane-wave PAW DFT in our DFT code, in a neutral periodic cell of the ideal crystal, of fixed size, at 0 K, with no zero-point energy or spin–orbit coupling. The learned potentials PET-MAD-S 1.6 and PET-OMat-S 1.0 proposed starting structures, and give none of the values. r²SCAN relaxed them with quicker settings: a 2×2×2 k-mesh, a smearing of 0.2 eV, coarser grids, larger cores for a host's late metals, and plane waves that fade out around 390 eV. r²SCAN's energies are single points at those structures, on a 5×5×5 mesh (interpolated from a coarser one) with that cutoff at 570 eV and a search for lower electronic and magnetic states, and are extrapolated from a smearing of 0.1 eV to none. PBEsol, RPBE and optB86b-vdW gave single points on the coarse mesh, with spin only where r²SCAN has moments and with those structures stretched to each one's own lattice, and take r²SCAN's correction for the mesh. Tantalum has 13 valence electrons.", "definitions": "A solution energy is that of putting one guest atom in the crystal, and is positive where that costs energy. The guest comes from hexagonal close-packed Os. A removed host atom goes to a reservoir at either of two limits. Each is where the host meets that pure element (body-centred cubic Ta; N₂ gas) or, if that comes first, where the other element's vacancies cost nothing. Each method has its own limits, which are named as in r²SCAN. These are outer bounds, which ignore antisites, the host's other compounds and any that the guest would form. A relaxation volume is by how much the defect would swell the crystal at a fixed shape (which the bulk modulus also assumes), from the cell's pressure. The strain energy is roughly what that swelling would take off the solution energy, and hasn't been taken off. A route's highest saddle includes the making of any vacancy, and so is its activation energy in equilibrium, along its easiest direction. Routes and sites that aren't listed aren't compared, and may be lower.", "known_errors": "These solution energies haven't been checked against measurements. Interstitials' barriers in compounds haven't been checked against measurements. In tests, a final mesh 1.6 times as dense moved 9 solution energies by 0.03 eV on average (0.9% of their size, and 0.06 eV at most). Cells of twice the size moved 15 solution energies by 0.05 eV on average (1.4% of their size, and 0.19 eV at most). VASP in our DFT code's place moved 9 solution energies by 0.01 eV on average (0.3% of their size, and 0.03 eV at most).", "host": {"name": "Ta₄N₅", "structure": "rock salt with ordered vacancies on a fifth of the metal sites", "space_group": "I4/m (87)", "r²SCAN lattice constants, Å": [6.864, 6.864, 4.267], "r²SCAN bulk modulus, GPa": 311, "supercell": "135 sites, at least 12.6 Å from their images", "formation energy, eV per atom": {"r²SCAN": -1.26, "PBEsol": -1.26, "RPBE": -0.89, "optB86b-vdW": -1.26}, "r²SCAN mean Bader charges, e": {"Ta": 2.19, "N": -1.75}, "r²SCAN chemical potentials, in eV from the pure elements'": {"Ta-rich": {"Ta": 0.0, "N": -2.27}, "N-rich (where Ta vacancies cost nothing)": {"Ta": -1.96, "N": -0.7}}}, "sites": {"on the Ta site": {"solution energy, eV": {"against pure Ta": {"r²SCAN": 4.61, "PBEsol": 4.75, "RPBE": 4.52, "optB86b-vdW": 4.68}, "Ta-rich": {"r²SCAN": 4.61, "PBEsol": 4.75, "RPBE": 4.52, "optB86b-vdW": 4.68}, "N-rich (where Ta vacancies cost nothing)": {"r²SCAN": 2.65, "PBEsol": 1.91, "RPBE": 2.76, "optB86b-vdW": 2.12}}, "agreement": "r²SCAN, PBEsol, RPBE and optB86b-vdW put its value against pure Ta from 4.52 to 4.75 eV, a spread of 5% of r²SCAN's value.", "in r²SCAN": {"guest's nearest atoms' distances, Å": {"N": [2.15, 2.16, 2.16, 2.17, 2.17, 2.21], "Ta": [2.79]}, "guest's Bader charge, e": 1.09, "guest's Bader volume, Å³": 13.2, "guest's moment, μB": 0.0, "relaxation volume, Å³": -0.6, "those distances in the perfect crystal, Å": {"N": [2.07, 2.14, 2.14, 2.17, 2.2, 2.21]}, "guest's distance from the site, Å": 0.08, "largest move of a host atom, Å": 0.14, "strain energy of the fixed cell, eV": 0.0, "atoms around the guest (x y z from it, Å)": "N -2.07 0.61 0.00; N 0.84 1.99 0.00; N 1.98 -0.88 -0.01; N 0.14 -0.27 2.15; N 0.14 -0.26 -2.15; N -0.51 -2.15 0.00; Ta -1.14 2.55 -0.01; Ta -1.91 0.37 -2.10; Ta -1.91 0.37 2.10; Ta 2.71 1.10 0.02; Ta -0.69 -2.30 2.16; Ta -0.68 -2.30 -2.17; Ta 2.26 -0.83 2.17; Ta 2.26 -0.83 -2.19; Ta 1.46 -3.04 0.01"}}, "on the N site": {"solution energy, eV": {"against pure N": {"r²SCAN": 5.25, "PBEsol": 5.37, "RPBE": 4.6, "optB86b-vdW": 5.24}, "Ta-rich": {"r²SCAN": 2.98, "PBEsol": 3.1, "RPBE": 2.99, "optB86b-vdW": 2.97}, "N-rich (where Ta vacancies cost nothing)": {"r²SCAN": 4.54, "PBEsol": 5.37, "RPBE": 4.4, "optB86b-vdW": 5.01}}, "agreement": "r²SCAN, PBEsol, RPBE and optB86b-vdW put its value against pure N from 4.60 to 5.37 eV, a spread of 15% of r²SCAN's value.", "in r²SCAN": {"guest's nearest atoms' distances, Å": {"N": [2.45, 2.48, 2.51, 2.56], "Ta": [2.5, 2.5, 2.51, 2.57, 3.0, 3.03]}, "guest's Bader charge, e": -0.87, "guest's Bader volume, Å³": 17.7, "guest's moment, μB": 0.0, "relaxation volume, Å³": 8.2, "those distances in the perfect crystal, Å": {"Ta": [2.14, 2.14, 2.17, 2.2, 2.21]}, "guest's distance from the site, Å": 1.16, "largest move of a host atom, Å": 0.16, "strain energy of the fixed cell, eV": 0.04, "atoms around the guest (x y z from it, Å)": "N 1.03 -0.25 -2.20; N 1.04 -0.25 2.23; Ta -1.05 0.52 -2.21; Ta -1.75 -1.79 0.02; N 0.43 -2.47 0.01; Ta -1.03 0.52 2.23; N 1.71 1.91 0.04; Ta -0.47 2.53 0.01; Ta 0.30 -2.14 -2.08; Ta 0.29 -2.15 2.11; Ta 1.75 1.65 -2.15; Ta -3.00 1.18 0.02; N -1.80 -1.60 -2.17; N 3.12 -0.88 0.01; N -1.80 -1.60 2.19; Ta 1.75 1.67 2.22; N -0.30 2.55 -2.13; N -0.30 2.55 2.15", "each Wyckoff site's energy over the lowest, with the quicker settings, eV": [["2b", 0.22], ["8h", 0.0]]}}, "added, as an interstitial": {"solution energy, eV": {"r²SCAN": 4.84, "PBEsol": 4.5, "RPBE": 4.96, "optB86b-vdW": 4.54}, "agreement": "r²SCAN, PBEsol, RPBE and optB86b-vdW put it from 4.50 to 4.96 eV, a spread of 10% of r²SCAN's value.", "in r²SCAN": {"form": "The guest lies off the sites, 1.98 Å from the nearest.", "guest's nearest atoms' distances, Å": {"N": [2.18, 2.18, 2.18, 2.18, 2.18, 2.19]}, "guest's Bader charge, e": 0.91, "guest's Bader volume, Å³": 13.0, "guest's moment, μB": 0.0, "relaxation volume, Å³": 6.1, "atoms around the guest (x y z from it, Å)": "N -0.65 -2.07 0.15; N 2.08 -0.64 0.15; N -2.08 0.65 0.15; N 0.64 2.08 0.15; N 0.00 0.01 -2.18; N -0.01 0.01 2.19; Ta 1.95 -0.75 -2.06; Ta -0.75 -1.95 -2.06; Ta 0.75 1.96 -2.06; Ta -1.96 0.76 -2.06; Ta 1.98 -0.75 2.37; Ta -0.76 -1.98 2.37; Ta 0.75 1.99 2.37; Ta -1.99 0.76 2.37; Ta 1.56 -2.80 0.17; Ta 2.81 1.57 0.17; Ta -2.81 -1.56 0.16; Ta -1.56 2.81 0.16", "strain energy of the fixed cell, eV": 0.02}}}, "compared": {"Ta-rich": {"lowest of these sites": {"r²SCAN": "N site", "PBEsol": "N site", "RPBE": "N site", "optB86b-vdW": "N site"}, "each route's highest saddle over the guest on its lowest site, eV": {"as an interstitial": {"r²SCAN": 5.7, "PBEsol": 5.8, "RPBE": 5.58, "optB86b-vdW": 5.7}}}, "N-rich (where Ta vacancies cost nothing)": {"lowest of these sites": {"r²SCAN": "Ta site", "PBEsol": "Ta site", "RPBE": "Ta site", "optB86b-vdW": "Ta site"}, "each route's highest saddle over the guest on its lowest site, eV": {"as an interstitial": {"r²SCAN": 6.03, "PBEsol": 6.99, "RPBE": 5.81, "optB86b-vdW": 6.54}}}}, "run_times": ["r²SCAN relaxation of the perfect supercell, in our DFT code (135 atoms): 188 s on 16 vCPUs (AMD EPYC).", "r²SCAN single points at the full cutoff, on the fine mesh with a search for lower electronic states, and on the coarse mesh, in our DFT code (135 atoms): 1,738 s on 16 vCPUs (AMD EPYC 9755).", "single points in PBEsol, RPBE, optB86b-vdW, in our DFT code (135 atoms): 471 s on 8 vCPUs (Intel Xeon).", "relaxations of a reference crystal or molecule in each functional, in our DFT code, 8 runs (1 to 9 atoms): 7 to 374 s each on 8 vCPUs (AMD EPYC, Intel Xeon).", "a search for single sites' forms with the learned potential PET-MAD-S 1.6, which only proposes structures, 2 runs (135 atoms): 107 to 348 s each on 4 vCPUs (AMD EPYC).", "r²SCAN relaxations of one site, in our DFT code, 2 runs (135 atoms): 285 to 827 s each on 8 vCPUs (AMD EPYC 9755).", "r²SCAN single points at the full cutoff, on the fine mesh with a search for lower electronic states, and on the coarse mesh, in our DFT code, 7 runs (135 to 136 atoms): 32 to 54 s each on one H100.", "single points in PBEsol, RPBE, optB86b-vdW, in our DFT code, 3 runs (135 to 136 atoms): 12 to 54 s each on one H100.", "a search for forms and paths with the learned potential PET-MAD-S 1.6, which only proposes structures, 2 runs (136 atoms): 3,007 to 3,917 s each on 8 vCPUs (Intel Xeon).", "a stretch of the search for the lowest path, which is many r²SCAN relaxations and elastic bands, in our DFT code, 3 runs (136 atoms): 1,318 to 1,956 s each on one H100.", "a search for forms and paths with the learned potential PET-OMat-S 1.0, which only proposes structures (136 atoms): 4,565 s on 8 vCPUs (Intel Xeon)."]}